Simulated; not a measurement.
{"material": "amorphous Si₆₆Al₃₄ oxynitride with 32% N", "family": "silicate, aluminate and oxynitride glasses", "design": {"Al": 34, "Mg": 0, "Sr": 0, "La": 0, "Y": 0, "Sc": 0, "Ta": 0, "Ti": 0, "nitrogen": 32}, "nominal_atomic_percent": {"Si": 25.61, "Al": 13.19, "O": 41.62, "N": 19.59}, "method": "One small cell of this glass, which a learned potential quenched from the melt. r²SCAN in the DFT code relaxed the atoms without spin, in a cell whose volume the potential had set, and HSE06 was run on the result. A gap lies between a cell's highest filled and lowest empty levels at Γ, so tail and defect states count. The formation energy is from the elements' crystals and O₂ and N₂ molecules, with no correction. The quench is many orders of magnitude faster than any real melt's, and the glass has no hydrogen or pores, so a deposited film may be denser or lighter. This composition may crystallise, unmix or lose nitrogen when it is really melted.", "check_against_measurements": "None of these values has been checked against measurements.", "atoms_in_the_cell": {"Al": 11, "N": 15, "O": 34, "Si": 20}, "shows_crystalline_order": false, "formation_energy_ev_per_atom": -2.338, "r2scan_gap_ev": 4.029, "hse06_gap_ev": 5.004, "relaxation": {"converged": true, "steps": 6, "energy_change_ev": -0.096, "largest_force_left_ev_per_angstrom": 0.031}, "structure_from_the_learned_potential": {"cubic_cell_side_angstrom": 9.956, "positions_angstrom": {"Al": [[8.753, 5.442, 1.255], [9.695, 8.465, 9.245], [0.435, 9.129, 1.869], [4.485, 9.011, 2.832], [1.733, 4.389, 1.086], [0.88, 9.455, 6.759], [9.618, 4.43, 3.988], [3.759, 1.841, 4.579], [3.206, 8.394, 7.236], [5.782, 0.548, 9.349], [8.512, 1.264, 7.946]], "N": [[4.239, 0.975, 2.78], [6.919, 9.764, 5.298], [6.194, 1.774, 0.705], [6.541, 9.395, 2.452], [7.315, 6.659, 1.578], [4.744, 1.391, 6.11], [0.29, 5.076, 2.313], [7.658, 2.303, 6.572], [2.049, 1.251, 4.081], [6.147, 8.721, 9.801], [1.296, 5.219, 7.393], [1.704, 7.841, 6.384], [6.489, 3.802, 8.707], [5.495, 5.41, 3.496], [3.59, 7.831, 8.928]], "O": [[4.602, 8.439, 4.466], [6.74, 7.079, 5.312], [9.385, 7.19, 8.142], [3.343, 5.81, 5.566], [5.075, 5.082, 0.748], [9.751, 2.766, 4.213], [2.273, 6.033, 0.656], [0.837, 7.783, 2.915], [3.841, 4.628, 8.384], [8.065, 5.103, 4.126], [8.517, 2.223, 9.427], [5.878, 6.319, 8.51], [6.904, 1.711, 3.395], [2.811, 5.778, 3.104], [8.622, 4.781, 7.179], [1.621, 3.614, 9.497], [9.705, 9.862, 8.168], [2.479, 3.033, 1.93], [2.602, 2.701, 7.232], [3.549, 8.191, 1.656], [5.087, 8.369, 7.013], [9.217, 0.24, 3.39], [8.778, 8.806, 0.85], [0.03, 0.621, 5.796], [0.814, 5.749, 4.72], [7.408, 4.133, 1.368], [6.81, 0.467, 7.894], [9.421, 5.183, 9.66], [2.556, 0.115, 7.144], [1.457, 0.563, 1.639], [1.215, 8.351, 0.271], [4.243, 1.089, 8.79], [6.273, 4.619, 6.06], [3.811, 3.53, 4.36]], "Si": [[1.254, 6.263, 3.118], [3.574, 1.408, 7.38], [5.254, 4.919, 9.064], [7.56, 0.223, 3.748], [6.191, 5.394, 1.896], [2.329, 4.045, 8.147], [2.475, 1.516, 2.421], [0.381, 1.297, 4.395], [9.683, 5.591, 8.12], [7.22, 2.975, 0.082], [5.26, 7.785, 8.708], [3.873, 5.094, 4.149], [2.704, 7.555, 0.404], [5.856, 8.402, 5.481], [5.868, 1.204, 2.22], [6.681, 5.536, 4.776], [7.163, 8.318, 1.162], [6.44, 1.131, 6.363], [1.798, 6.203, 6.066], [7.274, 3.861, 7.121]]}}, "structure_relaxed_by_dft": {"cubic_cell_side_angstrom": 9.956, "positions_angstrom": {"Al": [[8.753, 5.444, 1.251], [9.689, 8.432, 9.215], [0.506, 9.061, 1.786], [4.455, 9.002, 2.846], [1.713, 4.364, 1.07], [0.899, 9.471, 6.764], [9.614, 4.45, 4.001], [3.75, 1.813, 4.584], [3.22, 8.398, 7.243], [5.784, 0.554, 9.348], [8.547, 1.279, 7.909]], "N": [[4.218, 0.955, 2.748], [6.896, 9.778, 5.309], [6.234, 1.761, 0.708], [6.555, 9.404, 2.469], [7.313, 6.657, 1.569], [4.734, 1.397, 6.129], [0.286, 5.068, 2.312], [7.658, 2.318, 6.547], [2.025, 1.241, 4.079], [6.151, 8.729, 9.811], [1.292, 5.232, 7.403], [1.723, 7.854, 6.377], [6.477, 3.792, 8.692], [5.489, 5.415, 3.493], [3.608, 7.795, 8.916]], "O": [[4.593, 8.448, 4.482], [6.73, 7.078, 5.315], [9.361, 7.182, 8.098], [3.334, 5.785, 5.561], [5.081, 5.081, 0.742], [9.754, 2.803, 4.27], [2.289, 5.995, 0.634], [0.872, 7.777, 2.902], [3.831, 4.653, 8.395], [8.066, 5.138, 4.126], [8.533, 2.263, 9.38], [5.907, 6.318, 8.521], [6.838, 1.731, 3.428], [2.8, 5.742, 3.097], [8.612, 4.78, 7.176], [1.621, 3.575, 9.483], [9.711, 9.848, 8.176], [2.438, 3.017, 1.937], [2.608, 2.717, 7.227], [3.567, 8.161, 1.641], [5.109, 8.379, 7.028], [9.181, 0.311, 3.484], [8.805, 8.771, 0.849], [0.056, 0.712, 5.879], [0.816, 5.766, 4.724], [7.413, 4.138, 1.359], [6.817, 0.498, 7.903], [9.416, 5.197, 9.657], [2.567, 0.123, 7.189], [1.448, 0.534, 1.607], [1.229, 8.3, 0.227], [4.252, 1.123, 8.815], [6.262, 4.613, 6.045], [3.82, 3.506, 4.346]], "Si": [[1.256, 6.248, 3.115], [3.576, 1.427, 7.408], [5.254, 4.922, 9.056], [7.54, 0.261, 3.773], [6.185, 5.39, 1.893], [2.325, 4.05, 8.152], [2.444, 1.499, 2.416], [0.365, 1.327, 4.428], [9.667, 5.588, 8.117], [7.23, 2.978, 0.061], [5.278, 7.777, 8.714], [3.86, 5.067, 4.14], [2.728, 7.512, 0.388], [5.853, 8.406, 5.485], [5.861, 1.202, 2.215], [6.674, 5.54, 4.773], [7.173, 8.325, 1.176], [6.421, 1.149, 6.376], [1.802, 6.204, 6.07], [7.268, 3.864, 7.108]]}}, "run_times": ["a learned potential's quench at 7 K/ps in LAMMPS, 4 melts to a run, 4 runs (400 to 402 atoms): 5,025 to 5,134 s each on 4 vCPUs (AMD EPYC).", "a learned potential's quench of 6 small cells in LAMMPS (80 atoms): 228 s on 4 vCPUs (AMD EPYC).", "r²SCAN relaxation, 6 runs (77 to 80 atoms): 15 to 81 s each on 16 vCPUs (AMD EPYC, Intel Xeon).", "r²SCAN single point, 6 runs (77 to 80 atoms): 7 to 23 s each on 16 vCPUs (AMD EPYC, Intel Xeon).", "HSE06 single point, 6 runs (77 to 80 atoms): 21 to 90 s each on 16 vCPUs (AMD EPYC, Intel Xeon)."]}